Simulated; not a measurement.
{"material": "P-6m2 WC(11-20) on P6₃mc ZnO(11-20)", "family": "metals on semiconductors and insulators", "design": {"substrate": "ZnO", "film": "WC", "fit": 1}, "method": "One abrupt interface between two stoichiometric slabs in vacuum, at 0 K, with the film strained to the substrate. Indices are on the axes of each space group's standard setting. Each crystal was relaxed beforehand in r²SCAN+rVV10 in VASP. The learned potential PET-MAD ranked its faces and endings, and with D3 chose the arrangement, and but for magnetic metals and some other magnets set the film's thinning and inner displacements and each slab's far face, which DFT holds as they are. r²SCAN+rVV10 in our DFT code (PAW, 480 eV, dipole correction) relaxed up to 6 Å on each side of the interface, and the same atoms of each slab alone, for up to three pairs of endings. The values are those of the pair with the highest work of separation less the cost of its two cuts, which is the potential's less what the bare slabs gain in DFT. Band edges are those of the unstrained bulk crystals in HSE06, plus any spin–orbit shift from r²SCAN in VASP, lined up by the atoms' potentials in each slab's middle, and followed to the interface along any field there.", "check_against_measurements": {"summary": "The barriers were compared with published measurements on 249 pairs, whatever face was measured and with a pair's two barriers related by its measured gap, and were 0.45 eV off for electrons and 0.53 for holes (root mean square), with the largest misses on wide gaps. Their differences between two substrates under one metal beat predicting none, though for electrons only narrowly without the gaps of over 5 eV, but those between two metals on one substrate didn't: they were 0.44 eV off against 0.38, though 70% of those measured at 0.2 eV or more had the right sign. The works were compared with those of 62 pairs, mostly from liquid drops on ceramics or glass and then raised by 28% (the median by which the solid metals' calculated surface energies exceed their liquids' measured surface tensions), and were 0.76 J/m² too high on average, most of all on nitrides, SiC and diamond, and their differences were worse than predicting none (1.04 against 0.54 J/m²). The dipole is unchecked. Where two metals' barriers were calculated to differ by 0.65 eV or more, the measured difference was typically a third of that, so a ranking of metals is the calculation's, and may not hold in real contacts. The 25 electron barriers that were calculated at 0.6 eV or less, with 1.5 eV or more for holes, were 0.5 eV too low on average. About a fifth of the library was added after this comparison: most of its magnets, ordered alloys and semimetals, every crystal of over 24 atoms, and those with Pr, Nd or a noble gas. Eleven electron barriers with those metals, seven of them Cr's, were then 0.77 eV off, or 0.43 without Cr on BN, which was 2.2 eV too low. Three more were stopped unfinished.", "properties": {"electron barrier": {"bar": "missed, with an error in a change of substrate of 0.63 eV, against a bar of 0.40 and 1.31 for predicting no change", "least_change_taken_as_resolved": "0.65 eV"}, "hole barrier": {"bar": "missed, with an error in a change of substrate of 0.80 eV, against a bar of 0.40 and 1.71 for predicting no change", "least_change_taken_as_resolved": "0.8 eV"}}, "failed": {"a barrier's change between two metals on one substrate": "an error of 0.44 eV, against a bar of 0.40 and 0.38 for predicting no change", "work of separation": "an error in a change of 1.04 J/m², against a bar of 0.45 and 0.54 for predicting no change"}}, "known_limit": "Against measurements of liquid metals on crystals with a gap, this method's works of separation did worse than predicting no change. They are those of ideal, clean faces, and can be many times the measured ones, above all on diamond, SiC and nitrides.", "warnings": ["Nothing tests how far the two crystals would react in time, or whether this interface could be grown. Other faces, endings or oxygen contents can give very different values."], "substrate": {"formula": "ZnO", "space_group": "P6_3mc", "lattice_lengths_A": [3.232, 3.232, 5.202], "face": "(11-20)", "cells_in_the_ending": 1, "outer_planes_before_relaxing": "Zn₂O₂, Zn₂O₂ at 1.6 Å", "on_the_relaxed_bare_face": "each element's outermost atom lies at a depth of 0.0 Å for O and 0.2 Å for Zn", "hse06_gap_eV": 2.52, "r2scan_rvv10_gap_without_spin_orbit_coupling_eV": 1.19, "spin_orbit_coupling_included": true, "bare_ionisation_energy_eV": 7.14, "bare_electron_affinity_eV": 4.62}, "film": {"formula": "WC", "space_group": "P-6m2", "lattice_lengths_A": [2.905, 2.905, 2.833], "face": "(11-20)", "cells_in_the_ending": 1, "outer_planes_before_relaxing": "WC, WC at 1.5 Å, WC at 2.9 Å", "on_the_relaxed_bare_face": "each element's outermost atom lies at a depth of 0.0 Å for W and 0.1 Å for C", "note": "The lattice lengths are the unstrained crystal's, and the bare levels the strained film's.", "bare_work_function_eV": 4.86}, "fit": "2 cells of WC(11-20) on 1 of ZnO(11-20), with [1-100] along [0001], in 29.1 Å² and 88 atoms; the film is strained by +3.4% and −1.2% in the plane and −0.5% along its normal", "values": {"electron_barrier_eV": 0.75, "hole_barrier_eV": 1.78, "work_of_separation_J_per_m2": 2.47, "shortest_distance_across_A": 1.99, "interface_dipole_eV": -0.51}, "standard_errors": {}, "definitions": {"electron_barrier_eV": "The substrate's conduction edge less the Fermi level.", "hole_barrier_eV": "The Fermi level less the substrate's valence edge.", "work_of_separation_J_per_m2": "The energy to part the interface into two relaxed slabs, with the film still strained.", "shortest_distance_across_A": "The shortest distance between an atom of the substrate and one of the film.", "interface_dipole_eV": "How far joining raises the film's levels against the substrate's, from where a common vacuum level puts them."}, "search": ["the learned potential PET-MAD, with D3's dispersion, relaxed 32 placings, and has a work of separation of 2.42 J/m² for this one", "ZnO ends, before relaxing and in one cell of its face, in Zn₂O₂, Zn₂O₂ at 1.6 Å", "WC ends, before relaxing and in one cell of its face, in WC, WC at 1.5 Å, WC at 2.9 Å"], "other_endings": [], "bonding": "shortest distance across 1.99 Å (C–Zn, the film's atom first); contacts within 1.17 times their covalent radii and 0.7 Å of both atoms' shortest: C–Zn 3.4 per nm² at 1.99 Å, W–O 6.9 per nm² at 2.10–2.12 Å, W–Zn 6.9 per nm² at 2.64–2.65 Å", "structure": {"cell_A": [[5.202, 0.0, 0.0], [0.0, 5.598, 0.0], [0.0, 0.0, 46.08]], "symbols": "Zn Zn O O Zn Zn O O Zn Zn O O Zn Zn O O Zn Zn O O Zn Zn O O Zn Zn O O Zn Zn O O Zn Zn O O Zn Zn O O Zn Zn O O Zn Zn O O Zn Zn O O Zn Zn O O W C W C W C W C W C W C W C W C W C W C W C W C W C W C W C W C", "substrate_atoms": 56, "positions_from_the_learned_potential_A": [[5.06, 0.71, 6.84], [2.47, 4.9, 6.84], [3.24, 0.98, 6.6], [0.64, 4.63, 6.6], [5.2, 3.69, 8.17], [2.6, 1.91, 8.17], [3.23, 3.76, 8.22], [0.63, 1.84, 8.22], [5.19, 0.92, 9.85], [2.59, 4.68, 9.85], [3.22, 0.95, 9.81], [0.62, 4.65, 9.82], [0.0, 3.73, 11.44], [2.6, 1.87, 11.44], [3.23, 3.73, 11.44], [0.63, 1.87, 11.44], [0.0, 0.93, 13.05], [2.6, 4.66, 13.05], [3.23, 0.93, 13.05], [0.63, 4.66, 13.05], [0.0, 3.73, 14.67], [2.6, 1.87, 14.67], [3.23, 3.73, 14.67], [0.63, 1.87, 14.67], [0.0, 0.93, 16.29], [2.6, 4.66, 16.29], [3.23, 0.93, 16.29], [0.63, 4.66, 16.29], [0.0, 3.73, 17.9], [2.6, 1.87, 17.9], [3.23, 3.73, 17.9], [0.63, 1.87, 17.9], [0.0, 0.93, 19.52], [2.6, 4.66, 19.52], [3.23, 0.93, 19.52], [0.63, 4.66, 19.52], [0.0, 3.73, 21.13], [2.6, 1.87, 21.13], [3.23, 3.73, 21.13], [0.63, 1.87, 21.13], [5.18, 0.9, 22.69], [2.6, 4.64, 22.77], [3.21, 0.91, 22.74], [0.63, 4.65, 22.77], [0.03, 3.77, 24.43], [2.56, 1.87, 24.32], [3.24, 3.72, 24.44], [0.61, 1.92, 24.21], [5.18, 1.07, 25.86], [2.59, 4.67, 25.98], [3.24, 0.9, 25.9], [0.62, 4.84, 26.0], [0.48, 3.96, 27.74], [2.49, 1.59, 27.53], [2.79, 4.37, 28.13], [0.88, 2.29, 26.98], [0.86, 0.16, 39.48], [2.34, 1.56, 39.46], [3.34, 0.16, 38.21], [5.05, 1.56, 38.18], [0.73, 0.16, 36.72], [2.47, 1.56, 36.72], [3.34, 0.16, 35.28], [5.07, 1.56, 35.28], [0.75, 0.16, 33.82], [2.47, 1.56, 33.83], [3.34, 0.16, 32.38], [5.07, 1.56, 32.4], [0.75, 0.17, 30.92], [2.48, 1.56, 30.9], [3.45, 0.16, 29.54], [4.95, 1.55, 29.68], [0.86, 2.96, 39.48], [2.34, 4.35, 39.46], [3.34, 2.96, 38.21], [5.05, 4.36, 38.18], [0.73, 2.96, 36.72], [2.47, 4.36, 36.72], [3.34, 2.96, 35.28], [5.07, 4.36, 35.28], [0.75, 2.96, 33.82], [2.48, 4.36, 33.83], [3.34, 2.96, 32.38], [5.08, 4.36, 32.38], [0.75, 2.96, 30.92], [2.46, 4.36, 30.92], [3.45, 2.97, 29.55], [5.06, 4.35, 29.57]], "relaxed_positions_A": [[5.06, 0.71, 6.84], [2.47, 4.9, 6.84], [3.24, 0.98, 6.6], [0.64, 4.63, 6.6], [5.2, 3.69, 8.17], [2.6, 1.91, 8.17], [3.23, 3.76, 8.22], [0.63, 1.84, 8.22], [5.19, 0.92, 9.85], [2.59, 4.68, 9.85], [3.22, 0.95, 9.81], [0.62, 4.65, 9.82], [0.0, 3.73, 11.44], [2.6, 1.87, 11.44], [3.23, 3.73, 11.44], [0.63, 1.87, 11.44], [0.0, 0.93, 13.05], [2.6, 4.66, 13.05], [3.23, 0.93, 13.05], [0.63, 4.66, 13.05], [0.0, 3.73, 14.67], [2.6, 1.87, 14.67], [3.23, 3.73, 14.67], [0.63, 1.87, 14.67], [0.0, 0.93, 16.29], [2.6, 4.66, 16.29], [3.23, 0.93, 16.29], [0.63, 4.66, 16.29], [0.0, 3.73, 17.9], [2.6, 1.87, 17.9], [3.23, 3.73, 17.9], [0.63, 1.87, 17.9], [0.0, 0.93, 19.52], [2.6, 4.66, 19.52], [3.23, 0.93, 19.52], [0.63, 4.66, 19.52], [0.0, 3.73, 21.13], [2.6, 1.87, 21.13], [3.23, 3.73, 21.13], [0.63, 1.87, 21.13], [5.18, 0.91, 22.7], [2.6, 4.64, 22.77], [3.21, 0.91, 22.73], [0.62, 4.66, 22.77], [0.03, 3.78, 24.45], [2.55, 1.87, 24.31], [3.24, 3.72, 24.44], [0.61, 1.93, 24.21], [5.16, 1.09, 25.88], [2.59, 4.67, 25.98], [3.23, 0.9, 25.88], [0.63, 4.86, 26.01], [0.52, 4.0, 27.77], [2.46, 1.58, 27.52], [2.76, 4.36, 28.13], [0.84, 2.31, 27.01], [0.9, 0.15, 39.47], [2.37, 1.55, 39.45], [3.37, 0.15, 38.2], [5.09, 1.55, 38.17], [0.76, 0.15, 36.71], [2.51, 1.55, 36.71], [3.38, 0.15, 35.27], [5.11, 1.55, 35.27], [0.78, 0.15, 33.82], [2.5, 1.55, 33.83], [3.37, 0.15, 32.38], [5.1, 1.55, 32.39], [0.75, 0.16, 30.92], [2.48, 1.55, 30.92], [3.43, 0.16, 29.55], [4.93, 1.54, 29.68], [0.9, 2.95, 39.47], [2.37, 4.35, 39.45], [3.37, 2.95, 38.2], [5.09, 4.35, 38.17], [0.76, 2.95, 36.71], [2.51, 4.35, 36.71], [3.38, 2.95, 35.27], [5.11, 4.35, 35.27], [0.78, 2.95, 33.82], [2.49, 4.35, 33.84], [3.37, 2.95, 32.38], [5.1, 4.35, 32.38], [0.75, 2.94, 30.93], [2.48, 4.35, 30.95], [3.42, 2.94, 29.55], [5.03, 4.34, 29.61]], "largest_force_eV_per_A": 0.033}, "run_times": ["structure search with the learned potential PET-MAD and D3 (88 atoms): 110 s on 16 vCPUs (Intel Xeon).", "r²SCAN+rVV10 potentials and edges of a bulk crystal in our DFT code (4 atoms): 4 s on 16 vCPUs (AMD EPYC).", "HSE06 band edges of a bulk crystal in our DFT code (4 atoms): 13 s on 16 vCPUs (Intel Xeon).", "r²SCAN+rVV10 relaxation of a slab in our DFT code, 3 runs (32 to 88 atoms): 102 to 257 s each on 16 vCPUs (AMD EPYC, Intel Xeon).", "r²SCAN+rVV10 single point of a slab in our DFT code, 3 runs (32 to 88 atoms): 16 to 119 s each on 16 vCPUs (AMD EPYC)."]}